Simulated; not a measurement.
{"formula": "Ca4Ru2O9", "space_group": "P2_1/c", "property": "pair of antisites", "of": {"defect": "Ca and Ru on each other's sites", "charge": 0}, "method": {"name": "r²SCAN supercell, relaxed in a fixed cell", "program": "dft", "known_error": "It wasn't checked against measurement; in our tests larger cells changed it by up to 0.52 eV, and may change it by more where the two atoms aren't neighbours or leave their sites."}, "notes": ["Two nearby atoms of unlike elements, from among Ca and Ru, were exchanged in an antiferromagnetic supercell of 120 atoms that repeats every 11.1 Å, and all atoms were relaxed in the fixed cell.", "Only the neutral defect was calculated, though in a crystal with a gap a charged one may cost less.", "An element's sites are numbered in the order in which the structure lists them.", "The remaining notes are on the crystal's structure and ground state.", "r²SCAN can choose the wrong magnetic order, or give one to a crystal that really has none."], "caution": "The crystal's structure or ground state is in some doubt; see the notes after the results.", "structure": {"cell": {"a": 13.525, "b": 5.683, "c": 9.541, "beta": 90.92}, "sites": [["Ca", "2a", 0, 0, 0], ["Ca", "2b", 0.5, 0, 0], ["Ca", "4e", 0.0799, 0.0596, 0.332], ["Ca", "4e", 0.2553, 0.5631, 0.512], ["Ca", "4e", 0.4085, 0.059, 0.6641], ["Ru", "4e", 0.1689, 0.5033, 0.1734], ["Ru", "4e", 0.3299, 0.0064, 0.3395], ["O", "4e", 0.0588, 0.1767, 0.6091], ["O", "4e", 0.0938, 0.717, 0.6499], ["O", "4e", 0.1291, 0.0395, 0.8594], ["O", "4e", 0.2151, 0.535, 0.9709], ["O", "4e", 0.2503, 0.2043, 0.2009], ["O", "4e", 0.2847, 0.7062, 0.2363], ["O", "4e", 0.3679, 0.2175, 0.9349], ["O", "4e", 0.4049, 0.6815, 0.966], ["O", "4e", 0.4403, 0.0367, 0.2191]], "relaxed_in": "r²SCAN", "starting_structure": "a guess, made by putting other elements into another crystal's structure, and relaxing or resizing it with learned potentials"}, "values": {"energy_to_exchange_two_nearby_atoms_eV": 2.74}, "ground_state": {"method": "r²SCAN", "program": "dft", "energy_above_hull_meV_per_atom": 0, "magnetic_order": "antiferromagnetic"}, "notes_on_the_results": {"notes": ["The cheapest pair is Ca2–Ru2 (3.98 Å), whose exchange takes 2.74 eV.", "The mean distance to the atoms that were nearest to each site goes from 2.25 to 1.99 Å with Ru on Ca2's site (6 O, which end at 1.84 to 2.05 Å) and from 1.97 to 2.24 Å with Ca on Ru2's site (6 O, which end at 2.14 to 2.34 Å). The distances that shorten by 0.4 Å or more, to under 3.6 Å, are 3 O–O from 3.21 to 2.75 Å and 2 O–O from 3.33 to 2.89 Å.", "The exchanged atoms' moments: Ru +1.4 μB, against +1.5 on its own site. Each is counted in a sphere whose size follows the atom's shortest bond, so part of a change can come from that. The crystal's gap in r²SCAN is 1.29 eV, and the swap leaves 1.0 empty states in it, about 0.9 eV above the valence band. Further empty levels lie down to about 0.2 eV under the conduction band, and its filled levels lie up to about 0.2 eV above the valence band.", "A learned potential (PET-OMat) gave DFT its first guesses, and found no other low minimum by pushing the atoms around this pair, leaving aside any in which it goes back. Also relaxed: Ca1–Ru1 (4.00 Å), 0.01 eV higher; Ca2–Ru2 (3.92 Å), 0.02 eV higher; Ca1–Ru1 (3.89 Å), 0.04 eV higher; Ca1–Ru1 (3.98 Å), 0.05 eV higher; Ca2–Ru2 (4.00 Å), 0.11 eV higher; Ca5–Ru2 (3.18 Å), 0.66 eV higher; Ca3–Ru1 (3.19 Å), 0.68 eV higher; Ca1–Ru2 (5.47 Å), 1.33 eV higher. Further pairs were relaxed only with that potential, which puts Ca1–Ru2 (5.51 Å), Ca1–Ru2 (5.55 Å), Ca2–Ru1 (5.41 Å) and 12 more higher, though it can misrank them.", "The remaining notes are on the crystal's structure and ground state.", "Without a U, the gap in r²SCAN of a compound with moments on an open d shell can be several times too narrow.", "The ground state leaves out spin–orbit coupling, which is strong on Ru, and can change or remove the moments, and with them the order and any gap."]}, "run_times": {"this_property": ["The learned potential PET-OMat, relaxations of a supercell with an antisite pair (120 atoms, 24 defect positions): 3.0 min on 16 vCPUs (AMD EPYC).", "r²SCAN relaxation in a fixed cell, 10 runs (120 atoms, 6 k-points, spin-polarised): from 1.7 min (5 steps) to 3.6 min (6 steps) on 16 vCPUs (AMD EPYC), summing to 23 min.", "r²SCAN single point, 17 runs (spin-polarised): from 34 s (60 atoms, 12 k-points) to 3.2 min (120 atoms, 16 k-points) on 16 vCPUs (AMD EPYC), summing to 31 min.", "Together these used 15 vCPU-hours.", "Its runs, timed or not, include those on the perfect crystal."]}}